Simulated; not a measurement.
{"series": "Defects on a site of N in β-Si3N4, at the charge +2", "what_changes": "the guest", "about": "These values are gathered from the members' own records, and the series may have further members that aren't given here. A pair of members is compared in the methods that have both. The methods disagree on it if two put it in opposite orders, each by more than any stated margin, and it's otherwise too close to tell if one is within that margin. Signs are counted likewise. A percentage is null where the mean size is within the margin. Agreement between methods doesn't show that they're right.", "quantities": [{"quantity": "the relaxation volume with the Fermi level tied to the conduction band's edge, in Å³", "methods_and_checks": ["Plane-wave PAW DFT, from supercells' stresses, with each method on its own lattice. Against measurements, and as a share of their mean size, HSE06 missed the volumes of 12 dopants in Si, Ge, GaAs and diamond by 20% on average, the pressure shifts of 16 levels in Si, Ge, GaAs and InP by 19%, and the traceless dipoles of 6 defects in Si and diamond by 26%, with every clear sign right. Most of those levels' shifts are largely the band's own. No other host was checked, and so no oxide or nitride."], "members": [{"member": "As on a site of N", "HSE06": 19.6, "DD-r²SCAN": 19.4, "r²SCAN": 19.9}, {"member": "P on a site of N", "HSE06": 17.0, "DD-r²SCAN": 17.0, "r²SCAN": 17.4}, {"member": "Sb on a site of N", "HSE06": 24.7, "DD-r²SCAN": 24.6, "r²SCAN": 25.2}, {"member": "Si on a site of N", "HSE06": 19.2, "DD-r²SCAN": 19.1, "r²SCAN": 19.5}], "agreement": {"margin": 0.7, "all methods": {"on_each_member's_sign": {"agree": 4, "disagree": 0}, "on_each_pair's_order": {"agree": 5, "disagree": 0, "too_close_to_tell": 1}}, "DD-r²SCAN against HSE06": {"on_each_member's_sign": {"agree": 4, "disagree": 0}, "on_each_pair's_order": {"agree": 5, "disagree": 0, "too_close_to_tell": 1}, "mean_difference": -0.1, "mean_absolute_difference_as_percent_of_the_mean_size": 0.5, "mean_absolute_difference_in_changes_between_members_as_percent_of_their_mean_size": 2.6}, "r²SCAN against HSE06": {"on_each_member's_sign": {"agree": 4, "disagree": 0}, "on_each_pair's_order": {"agree": 5, "disagree": 0, "too_close_to_tell": 1}, "mean_difference": 0.375, "mean_absolute_difference_as_percent_of_the_mean_size": 1.9, "mean_absolute_difference_in_changes_between_members_as_percent_of_their_mean_size": 3.0}}}]}